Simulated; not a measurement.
{"series": "Local modes of C_As–v_As in zinc-blende GaAs, by charge", "what_changes": "the charge", "about": "These values are gathered from the members' own records, and the series may have further members that aren't given here. A pair of members is compared in the methods that have both. The methods disagree on it if two put it in opposite orders, each by more than any stated margin, and it's otherwise too close to tell if one is within that margin. Signs are counted likewise. A percentage is null where the mean size is within the margin. Agreement between methods doesn't show that they're right.", "quantities": [{"quantity": "the harmonic wavenumber of the highest local vibrational mode of the defect's light atoms and their neighbours, in cm⁻¹", "methods_and_checks": ["Plane-wave PAW DFT in VASP, by finite displacements, in cells of 64 to 224 sites. Each method relaxes the defect itself, on one fixed lattice. A mode counts as local only outside the host's phonon bands, so a defect with none may still vibrate faster than one whose mode lies in a gap between them. Another method's value is for the mode that is highest in r²SCAN, though it may not be that method's own highest. It's r²SCAN's value times their ratio, which may be from a smaller cell or fewer k-points. A small v is a vacancy. For modes of heavier atoms, r²SCAN passed a check against 45 measured lines in semiconductors, with none in an oxide. It found no mode for one. Its harmonic values of the rest were 2.0% off on average and 9% at worst, and its changes between defects in one host were 8% off, with the right sign in 269 of the 270 that were over 3%. HSE06 was about 2% off, and PBEsol and RPBE 3 to 4% too low."], "members": [{"member": "0", "note": "In r²SCAN it lies 116% above the host's phonon bands. The light atom with the largest share is C (93%), which is nearest to Ga at 1.99 Å and Ga at 2.06 Å.", "r²SCAN": 616.0, "HSE06": 626.0, "PBEsol": 604.0, "RPBE": 605.0}, {"member": "+2", "note": "In r²SCAN it lies 121% above the host's phonon bands. The light atom with the largest share is C (93%), which is nearest to Ga at 1.98 Å and Ga at 2.05 Å.", "r²SCAN": 629.0, "HSE06": 642.0, "PBEsol": 621.0, "RPBE": 624.0}], "agreement": {"margin": 10.0, "all methods": {"on_each_member's_sign": {"agree": 2, "disagree": 0}, "on_each_pair's_order": {"agree": 1, "disagree": 0}}, "HSE06 against r²SCAN": {"on_each_member's_sign": {"agree": 2, "disagree": 0}, "on_each_pair's_order": {"agree": 1, "disagree": 0}, "mean_difference": 11.5, "mean_absolute_difference_as_percent_of_the_mean_size": 1.8, "mean_absolute_difference_in_changes_between_members_as_percent_of_their_mean_size": 23.1}, "PBEsol against r²SCAN": {"on_each_member's_sign": {"agree": 2, "disagree": 0}, "on_each_pair's_order": {"agree": 1, "disagree": 0}, "mean_difference": -10.0, "mean_absolute_difference_as_percent_of_the_mean_size": 1.6, "mean_absolute_difference_in_changes_between_members_as_percent_of_their_mean_size": 30.8}, "RPBE against r²SCAN": {"on_each_member's_sign": {"agree": 2, "disagree": 0}, "on_each_pair's_order": {"agree": 1, "disagree": 0}, "mean_difference": -8.0, "mean_absolute_difference_as_percent_of_the_mean_size": 1.3, "mean_absolute_difference_in_changes_between_members_as_percent_of_their_mean_size": 46.2}}}]}